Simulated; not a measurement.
{"formula": "Nb2WS6", "space_group": "C2/m", "property": "orbital make-up of the electronic states", "method": {"name": "r²SCAN+rVV10, with Löwdin's projections of the states", "program": "our DFT code", "known_error": "In our tests on 61 crystals, our DFT code and VASP agreed within 0.05 eV on a centre and 1 point on a share nine times in ten, but another choice of orbitals often changes a share by 10 to 60% of itself, and typically moves a centre by 0.1 eV, or by 0.3 for an early metal's d and 0.7 for a metal's p."}, "notes": ["Our DFT code projects the states on free atoms' orbitals, made orthogonal by Löwdin's method, and our own script averages over energy, so counts and shares are approximate.", "A shell's centre is the mean energy of the middle 80% of its filled states, over all its element's atoms, and its marks are the means around their 10% and 90% points. Its count includes its share of the bonds, so a formally empty shell has one too.", "Energies are from the Fermi level, and states are counted down to −17 eV. A shell may have gaps between its marks, so its centre is a mean and needn't be a level. Weight in a distant band can pull a mark far out, and the centre too.", "Densities of states are of both spins, and are converged to about 5%, except beside narrow peaks and in dips. Those at the Fermi level are averaged over about 0.1 eV, so beside a steep edge they take in its tail.", "The rest of the states lies in shells that aren't named, such as most elements' outer s, or in no orbital, as between the atoms. Most metals' empty p shells aren't projected on, so their neighbours' counts and shares take in part of that weight.", "These states are calculated without spin–orbit coupling, which would split W 5d."], "values": {"filled_shells": {"W 5d": {"electrons_per_atom": 4.9, "centre_eV": -3.37, "lower_mark_eV": null, "upper_mark_eV": -0.5}, "Nb 4d": {"electrons_per_atom": 3.9, "centre_eV": null, "lower_mark_eV": null, "upper_mark_eV": -0.8}, "S 3p": {"electrons_per_atom": 4.4, "centre_eV": -3.49, "lower_mark_eV": -5.6, "upper_mark_eV": -1.3}}, "states_at_the_fermi_level_per_eV_per_atom": 0.34, "mean_states_per_eV_per_atom_in_ranges_from_the_fermi_level": {"−1.5 to 0 eV": 0.45, "−0.3 to 0 eV": 0.36, "0 to 0.3 eV": 0.29, "0 to 1.5 eV": 0.4}, "shares_at_the_fermi_level_percent": {"S 3p": 38, "Nb 4d": 33, "W 5d": 25, "the rest": 4}, "states_at_the_fermi_level_per_eV_per_atom_of_its_element": {"W 5d": 0.77, "Nb 4d": 0.51, "S 3p": 0.19}}, "structure": {"cell": {"a": 15.616, "b": 3.354, "c": 7.097, "beta": 109.64}, "sites": [["W", "2a", 0, 0, 0], ["Nb", "4i", 0.35, 0, 0.7007], ["S", "4i", 0.1667, 0, 0.0685], ["S", "4i", 0.172, 0, 0.5699], ["S", "4i", 0.5088, 0, 0.7547]], "relaxed_in": "r²SCAN+rVV10", "starting_structure": "a guess, made by putting other elements into a known structure and scaling its cell"}, "ground_state": {"method": "r²SCAN+rVV10", "program": "our DFT code", "energy_above_hull_meV_per_atom": 113, "magnetic_order": "none"}, "notes_on_the_results": {"notes": ["Part of Nb 4d lies far down, among the s bands, which pull its lower mark down to −9.9 eV, and can pull its centre too, which comes out at −3.79 eV, so neither is given as a value.", "Part of W 5d lies far down, among the s bands, which pull its lower mark down to −8.5 eV, so that isn't given as a value.", "Within 1.5 eV of the Fermi level the density of states, per eV and atom and averaged over about 0.1 eV, is highest (0.90) at +1.30 eV. Within 1.5 eV of the Fermi level it is lowest (0.21) at +0.40 eV."]}, "run_times": {"this_property": ["Our DFT code, r²SCAN+rVV10 single point with density of states (9 atoms, 726 k-points, 4,000-point k-mesh for the density of states): 49 s on 16 vCPUs (AMD EPYC)."]}}